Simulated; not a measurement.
{"material": "Fm-3m HfN(100) on Fm-3m LiBr(100)", "family": "metals on semiconductors and insulators", "design": {"substrate": "LiBr", "film": "HfN", "fit": 1}, "method": "One abrupt interface between two stoichiometric slabs in vacuum, at 0 K, with the film strained to the substrate. Indices are on the axes of each space group's standard setting. Each crystal was relaxed beforehand in r²SCAN+rVV10 in VASP. The learned potential PET-MAD ranked its faces and endings, and with D3 chose the arrangement, and but for magnetic metals and some other magnets set the film's thinning and inner displacements and each slab's far face, which DFT holds as they are. r²SCAN+rVV10 in our DFT code (PAW, 480 eV, dipole correction) relaxed up to 6 Å on each side of the interface, and the same atoms of each slab alone, for up to three pairs of endings. The values are those of the pair with the highest work of separation less the cost of its two cuts, which is the potential's less what the bare slabs gain in DFT. Band edges are those of the unstrained bulk crystals in HSE06, plus any spin–orbit shift from r²SCAN in VASP, lined up by the atoms' potentials in each slab's middle, and followed to the interface along any field there.", "check_against_measurements": {"summary": "The barriers were compared with published measurements on 249 pairs, whatever face was measured and with a pair's two barriers related by its measured gap, and were 0.45 eV off for electrons and 0.53 for holes (root mean square), with the largest misses on wide gaps. Their differences between two substrates under one metal beat predicting none, though for electrons only narrowly without the gaps of over 5 eV, but those between two metals on one substrate didn't: they were 0.44 eV off against 0.38, though 70% of those measured at 0.2 eV or more had the right sign. The works were compared with those of 62 pairs, mostly from liquid drops on ceramics or glass and then raised by 28% (the median by which the solid metals' calculated surface energies exceed their liquids' measured surface tensions), and were 0.76 J/m² too high on average, most of all on nitrides, SiC and diamond, and their differences were worse than predicting none (1.04 against 0.54 J/m²). The dipole is unchecked. Where two metals' barriers were calculated to differ by 0.65 eV or more, the measured difference was typically a third of that, so a ranking of metals is the calculation's, and may not hold in real contacts. The 25 electron barriers that were calculated at 0.6 eV or less, with 1.5 eV or more for holes, were 0.5 eV too low on average. About a fifth of the library was added after this comparison: most of its magnets, ordered alloys and semimetals, every crystal of over 24 atoms, and those with Pr, Nd or a noble gas. Eleven electron barriers with those metals, seven of them Cr's, were then 0.77 eV off, or 0.43 without Cr on BN, which was 2.2 eV too low. Three more were stopped unfinished.", "properties": {"electron barrier": {"bar": "missed, with an error in a change of substrate of 0.63 eV, against a bar of 0.40 and 1.31 for predicting no change", "least_change_taken_as_resolved": "0.65 eV"}, "hole barrier": {"bar": "missed, with an error in a change of substrate of 0.80 eV, against a bar of 0.40 and 1.71 for predicting no change", "least_change_taken_as_resolved": "0.8 eV"}}, "failed": {"a barrier's change between two metals on one substrate": "an error of 0.44 eV, against a bar of 0.40 and 0.38 for predicting no change", "work of separation": "an error in a change of 1.04 J/m², against a bar of 0.45 and 0.54 for predicting no change"}}, "known_limit": "Against measurements of liquid metals on crystals with a gap, this method's works of separation did worse than predicting no change. They are those of ideal, clean faces, and can be many times the measured ones, above all on diamond, SiC and nitrides. Our DFT code often warns that a k-mesh, which is shifted off Γ, lacks the crystal's symmetry. For 107 bulk crystals with that warning, the HSE06 gaps were within 0.1 eV of VASP's. Its effect on the slabs is untested.", "warnings": ["Nothing tests how far the two crystals would react in time, or whether this interface could be grown. Other faces, endings or oxygen contents can give very different values."], "substrate": {"formula": "LiBr", "space_group": "Fm-3m", "lattice_lengths_A": [5.442, 5.442, 5.442], "face": "(100)", "cells_in_the_ending": 1, "outer_planes_before_relaxing": "LiBr, LiBr at 2.7 Å", "on_the_relaxed_bare_face": "each element's outermost atom lies at a depth of 0.0 Å for Br and 0.2 Å for Li", "hse06_gap_eV": 6.13, "r2scan_rvv10_gap_without_spin_orbit_coupling_eV": 5.91, "spin_orbit_coupling_included": true, "bare_ionisation_energy_eV": 7.12, "bare_electron_affinity_eV": 0.98}, "film": {"formula": "HfN", "space_group": "Fm-3m", "lattice_lengths_A": [4.514, 4.514, 4.514], "face": "(100)", "cells_in_the_ending": 1, "outer_planes_before_relaxing": "HfN, HfN at 2.3 Å", "on_the_relaxed_bare_face": "each element's outermost atom lies at a depth of 0.0 Å for N and 0.2 Å for Hf", "note": "The lattice lengths are the unstrained crystal's, and the bare levels the strained film's.", "bare_work_function_eV": 2.7}, "fit": "8 cells of HfN(100) on 5 of LiBr(100), with [010] along [01-3], in 74.0 Å² and 166 atoms; the film is strained by −4.7% and −4.7% in the plane and +1.5% along its normal", "values": {"electron_barrier_eV": 1.17, "hole_barrier_eV": 4.96, "work_of_separation_J_per_m2": 0.49, "shortest_distance_across_A": 2.06, "interface_dipole_eV": 0.54}, "standard_errors": {}, "definitions": {"electron_barrier_eV": "The substrate's conduction edge less the Fermi level.", "hole_barrier_eV": "The Fermi level less the substrate's valence edge.", "work_of_separation_J_per_m2": "The energy to part the interface into two relaxed slabs, with the film still strained.", "shortest_distance_across_A": "The shortest distance between an atom of the substrate and one of the film.", "interface_dipole_eV": "How far joining raises the film's levels against the substrate's, from where a common vacuum level puts them."}, "search": ["the learned potential PET-MAD, with D3's dispersion, relaxed 32 placings, and has a work of separation of 0.75 J/m² for this one", "LiBr ends, before relaxing and in one cell of its face, in LiBr, LiBr at 2.7 Å", "HfN ends, before relaxing and in one cell of its face, in HfN, HfN at 2.3 Å"], "other_endings": [], "bonding": "shortest distance across 2.06 Å (N–Li, the film's atom first); contacts within 1.17 times their covalent radii and 0.7 Å of both atoms' shortest: N–Li 1.4 per nm² at 2.06 Å, Hf–Br 5.4 per nm² at 3.23–3.25 Å", "structure": {"cell_A": [[3.848, 7.696, 0.0], [-7.696, 3.848, 0.0], [0.0, 0.0, 44.8]], "symbols": "Li Br Li Br Li Br Li Br Li Br Li Br Li Br Li Br Li Br Li Br Li Br Li Br Li Br Li Br Li Br Li Br Li Br Li Br Li Br Li Br Li Br Li Br Li Br Li Br Li Br Li Br Li Br Li Br Li Br Li Br Li Br Li Br Li Br Li Br Li Br Hf N Hf N Hf N Hf N Hf N Hf N Hf N Hf N Hf N Hf N Hf N Hf N Hf N Hf N Hf N Hf N Hf N Hf N Hf N Hf N Hf N Hf N Hf N Hf N Hf N Hf N Hf N Hf N Hf N Hf N Hf N Hf N Hf N Hf N Hf N Hf N Hf N Hf N Hf N Hf N Hf N Hf N Hf N Hf N Hf N Hf N Hf N Hf N", "substrate_atoms": 70, "positions_from_the_learned_potential_A": [[-3.85, 7.7, 6.95], [-1.92, 5.77, 6.72], [-1.91, 5.78, 9.43], [-3.85, 7.69, 9.52], [-3.85, 3.85, 12.2], [-1.92, 5.77, 12.2], [-1.92, 5.77, 14.92], [-3.85, 3.85, 14.92], [-3.85, 3.85, 17.64], [-1.92, 5.77, 17.64], [-1.9, 5.78, 20.15], [-3.84, 3.82, 20.46], [-4.0, 3.72, 22.94], [-1.72, 5.68, 23.46], [-7.69, 3.85, 6.95], [-1.92, 9.62, 6.72], [-1.91, 9.63, 9.43], [-3.85, 11.54, 9.52], [-3.85, 7.7, 12.2], [-1.92, 9.62, 12.2], [-1.92, 9.62, 14.92], [-3.85, 7.7, 14.92], [-3.85, 7.7, 17.64], [-1.92, 9.62, 17.64], [-1.93, 9.6, 20.15], [-3.83, 7.7, 20.45], [-3.69, 7.5, 22.94], [-2.02, 9.41, 23.46], [0.0, 3.85, 6.95], [-5.77, 5.77, 6.72], [-5.76, 5.78, 9.43], [0.0, 3.84, 9.52], [0.0, 0.0, 12.2], [-5.77, 5.77, 12.2], [-5.77, 5.77, 14.92], [0.0, 0.0, 14.92], [0.0, 0.0, 17.64], [-5.77, 5.77, 17.64], [-5.77, 5.78, 20.22], [3.82, 7.68, 20.46], [-0.1, 0.12, 22.94], [-5.77, 5.77, 23.07], [0.0, 7.7, 6.95], [1.93, 5.77, 6.72], [1.94, 5.78, 9.43], [0.0, 7.69, 9.52], [-0.0, 3.85, 12.2], [1.92, 5.77, 12.2], [1.92, 5.77, 14.92], [-0.0, 3.85, 14.92], [-0.0, 3.85, 17.64], [1.92, 5.77, 17.64], [1.92, 5.8, 20.15], [-0.01, 3.87, 20.46], [0.17, 3.98, 22.94], [1.99, 5.99, 23.46], [-3.85, 3.85, 6.95], [-1.92, 1.92, 6.72], [-1.91, 1.93, 9.43], [-3.85, 3.84, 9.52], [-0.0, 7.7, 12.2], [-1.92, 1.92, 12.2], [-1.92, 1.92, 14.92], [-0.0, 7.7, 14.92], [-0.0, 7.7, 17.64], [-1.92, 1.92, 17.64], [-1.95, 1.93, 20.15], [-0.0, 7.69, 20.48], [-0.0, 7.7, 23.03], [-2.14, 2.0, 23.46], [-1.95, 3.84, 37.82], [-3.87, 4.8, 38.08], [-3.87, 4.8, 35.64], [-1.95, 3.84, 35.64], [-1.95, 3.84, 33.34], [-3.88, 4.8, 33.34], [-3.87, 4.8, 31.01], [-1.95, 3.84, 31.1], [-1.95, 3.84, 28.79], [-3.87, 4.8, 28.75], [-3.88, 4.81, 26.61], [-1.95, 3.84, 26.42], [-0.02, 7.69, 37.82], [-1.95, 8.65, 38.08], [-1.95, 8.65, 35.64], [-0.03, 7.69, 35.64], [-0.03, 7.69, 33.34], [-1.95, 8.65, 33.34], [-1.95, 8.65, 30.99], [-0.03, 7.69, 31.07], [-0.03, 7.69, 28.73], [-1.95, 8.65, 28.68], [-1.95, 8.68, 26.47], [-0.02, 7.69, 26.29], [-0.99, 0.95, 37.82], [-2.91, 1.92, 38.08], [-2.91, 1.91, 35.64], [-0.99, 0.95, 35.64], [-0.99, 0.95, 33.34], [-2.91, 1.92, 33.34], [-2.92, 1.91, 30.99], [-0.99, 0.95, 31.09], [-1.0, 0.94, 28.79], [-2.91, 1.91, 28.68], [-2.88, 1.91, 26.47], [-0.96, 0.93, 26.38], [-5.79, 5.76, 37.82], [-0.02, 2.88, 38.08], [-0.03, 2.88, 35.64], [-5.8, 5.76, 35.64], [-5.8, 5.76, 33.34], [-0.03, 2.88, 33.34], [-0.03, 2.88, 31.01], [-5.8, 5.76, 31.11], [-5.8, 5.76, 28.82], [-0.03, 2.87, 28.75], [-0.02, 2.86, 26.61], [-5.8, 5.76, 26.41], [0.94, 4.8, 37.82], [-0.98, 5.76, 38.08], [-0.99, 5.76, 35.64], [0.94, 4.8, 35.64], [0.93, 4.8, 33.34], [-0.99, 5.76, 33.34], [-0.99, 5.76, 30.99], [0.93, 4.8, 31.09], [0.92, 4.81, 28.78], [-0.99, 5.76, 28.68], [-1.02, 5.77, 26.47], [0.92, 4.78, 26.38], [-3.87, 9.61, 37.82], [1.9, 6.73, 38.08], [1.9, 6.72, 35.64], [-3.87, 9.61, 35.64], [-3.88, 9.61, 33.34], [1.9, 6.72, 33.34], [1.89, 6.73, 30.99], [-3.88, 9.61, 31.1], [-3.88, 9.61, 28.79], [1.89, 6.72, 28.68], [1.9, 6.7, 26.46], [-3.87, 9.61, 26.42], [-4.83, 2.88, 37.82], [-6.76, 3.84, 38.08], [-6.76, 3.84, 35.64], [-4.84, 2.88, 35.64], [-4.84, 2.88, 33.34], [-6.76, 3.84, 33.34], [-6.76, 3.84, 31.01], [-4.84, 2.87, 31.09], [-4.83, 2.86, 28.79], [-6.76, 3.84, 28.75], [-6.75, 3.84, 26.61], [-4.82, 2.9, 26.38], [-2.91, 6.73, 37.82], [-4.83, 7.69, 38.08], [-4.84, 7.69, 35.64], [-2.91, 6.72, 35.64], [-2.91, 6.72, 33.34], [-4.84, 7.69, 33.34], [-4.84, 7.69, 31.01], [-2.91, 6.72, 31.09], [-2.9, 6.73, 28.78], [-4.84, 7.69, 28.75], [-4.85, 7.68, 26.61], [-2.94, 6.74, 26.38]], "relaxed_positions_A": [[-3.85, 7.7, 6.95], [-1.92, 5.77, 6.72], [-1.91, 5.78, 9.43], [-3.85, 7.69, 9.52], [-3.85, 3.85, 12.2], [-1.92, 5.77, 12.2], [-1.92, 5.77, 14.92], [-3.85, 3.85, 14.92], [-3.85, 3.85, 17.64], [-1.92, 5.77, 17.64], [-1.86, 5.8, 20.42], [-3.85, 3.84, 20.38], [-3.93, 3.74, 22.97], [-1.84, 5.71, 23.24], [-7.69, 3.85, 6.95], [-1.92, 9.62, 6.72], [-1.91, 9.63, 9.43], [-3.85, 11.54, 9.52], [-3.85, 7.7, 12.2], [-1.92, 9.62, 12.2], [-1.92, 9.62, 14.92], [-3.85, 7.7, 14.92], [-3.85, 7.7, 17.64], [-1.92, 9.62, 17.64], [-1.9, 9.55, 20.42], [-3.84, 7.7, 20.38], [-3.75, 7.61, 22.97], [-1.99, 9.53, 23.24], [0.0, 3.85, 6.95], [-5.77, 5.77, 6.72], [-5.76, 5.78, 9.43], [0.0, 3.84, 9.52], [0.0, 0.0, 12.2], [-5.77, 5.77, 12.2], [-5.77, 5.77, 14.92], [0.0, 0.0, 14.92], [0.0, 0.0, 17.64], [-5.77, 5.77, 17.64], [-5.77, 5.77, 20.4], [3.84, 7.69, 20.38], [-0.11, 0.08, 22.97], [-5.77, 5.77, 23.05], [0.0, 7.7, 6.95], [1.93, 5.77, 6.72], [1.94, 5.78, 9.43], [0.0, 7.69, 9.52], [0.0, 3.85, 12.2], [1.92, 5.77, 12.2], [1.92, 5.77, 14.92], [0.0, 3.85, 14.92], [0.0, 3.85, 17.64], [1.92, 5.77, 17.64], [1.89, 5.83, 20.42], [-0.0, 3.85, 20.38], [0.08, 3.95, 22.97], [1.97, 5.86, 23.24], [-3.85, 3.85, 6.95], [-1.92, 1.92, 6.72], [-1.91, 1.93, 9.43], [-3.85, 3.84, 9.52], [0.0, 7.7, 12.2], [-1.92, 1.92, 12.2], [-1.92, 1.92, 14.92], [0.0, 7.7, 14.92], [0.0, 7.7, 17.64], [-1.92, 1.92, 17.64], [-1.99, 1.89, 20.42], [-0.0, 7.7, 20.36], [-0.02, 7.69, 23.85], [-2.02, 1.98, 23.23], [-1.94, 3.85, 37.82], [-3.87, 4.81, 38.08], [-3.87, 4.81, 35.64], [-1.95, 3.85, 35.64], [-1.95, 3.85, 33.34], [-3.87, 4.81, 33.34], [-3.87, 4.81, 31.06], [-1.95, 3.85, 30.97], [-1.95, 3.85, 28.63], [-3.87, 4.81, 28.75], [-3.87, 4.82, 26.46], [-1.95, 3.85, 26.29], [-0.02, 7.7, 37.82], [-1.94, 8.66, 38.08], [-1.95, 8.66, 35.64], [-0.02, 7.7, 35.64], [-0.03, 7.7, 33.34], [-1.95, 8.66, 33.34], [-1.94, 8.65, 31.06], [-0.03, 7.7, 30.87], [-0.03, 7.69, 28.49], [-1.95, 8.66, 28.74], [-1.94, 8.67, 26.36], [-0.02, 7.7, 25.91], [-0.98, 0.96, 37.82], [-2.91, 1.93, 38.08], [-2.91, 1.92, 35.64], [-0.98, 0.96, 35.64], [-0.99, 0.96, 33.34], [-2.91, 1.92, 33.34], [-2.92, 1.92, 31.06], [-0.99, 0.96, 30.95], [-1.01, 0.96, 28.6], [-2.91, 1.93, 28.74], [-2.9, 1.92, 26.36], [-0.96, 0.95, 26.22], [-5.79, 5.77, 37.82], [-0.02, 2.89, 38.08], [-0.02, 2.89, 35.64], [-5.79, 5.77, 35.64], [-5.8, 5.77, 33.34], [-0.03, 2.89, 33.34], [-0.03, 2.89, 31.06], [-5.8, 5.77, 30.99], [-5.8, 5.77, 28.64], [-0.03, 2.89, 28.75], [-0.03, 2.87, 26.46], [-5.8, 5.77, 26.32], [0.94, 4.81, 37.82], [-0.98, 5.77, 38.08], [-0.99, 5.77, 35.64], [0.94, 4.81, 35.64], [0.94, 4.81, 33.34], [-0.99, 5.77, 33.34], [-0.98, 5.78, 31.06], [0.94, 4.81, 30.95], [0.93, 4.83, 28.59], [-0.99, 5.77, 28.74], [-1.0, 5.78, 26.36], [0.93, 4.78, 26.22], [-3.87, 9.62, 37.82], [1.9, 6.73, 38.08], [1.9, 6.73, 35.64], [-3.87, 9.62, 35.64], [-3.87, 9.62, 33.34], [1.9, 6.73, 33.34], [1.89, 6.74, 31.06], [-3.87, 9.62, 30.97], [-3.87, 9.62, 28.63], [1.9, 6.73, 28.74], [1.89, 6.72, 26.36], [-3.87, 9.62, 26.29], [-4.83, 2.89, 37.82], [-6.75, 3.85, 38.08], [-6.76, 3.85, 35.64], [-4.83, 2.89, 35.64], [-4.84, 2.89, 33.34], [-6.76, 3.85, 33.34], [-6.76, 3.84, 31.06], [-4.84, 2.89, 30.95], [-4.83, 2.86, 28.59], [-6.76, 3.85, 28.75], [-6.75, 3.85, 26.47], [-4.83, 2.91, 26.22], [-2.91, 6.73, 37.82], [-4.83, 7.7, 38.08], [-4.83, 7.69, 35.64], [-2.91, 6.73, 35.64], [-2.91, 6.73, 33.34], [-4.84, 7.7, 33.34], [-4.83, 7.7, 31.06], [-2.91, 6.73, 30.95], [-2.89, 6.74, 28.59], [-4.83, 7.7, 28.75], [-4.85, 7.7, 26.46], [-2.94, 6.74, 26.22]], "largest_force_eV_per_A": 0.059}, "run_times": ["structure search with the learned potential PET-MAD and D3 (166 atoms): 166 s on 16 vCPUs (AMD EPYC).", "r²SCAN+rVV10 potentials and edges of a bulk crystal in our DFT code (2 atoms): 5 s on 16 vCPUs (AMD EPYC).", "HSE06 band edges of a bulk crystal in our DFT code (2 atoms): 5 s on 16 vCPUs (AMD EPYC).", "r²SCAN+rVV10 relaxation of a slab in our DFT code (166 atoms): 3,604 s on 16 vCPUs (AMD EPYC).", "r²SCAN+rVV10 relaxation of a slab in our DFT code, 2 runs (70 to 166 atoms): 51 to 201 s each on 16 vCPUs (AMD EPYC).", "r²SCAN+rVV10 single point of a slab in our DFT code, 2 runs (70 to 166 atoms): 66 to 473 s each on 16 vCPUs (AMD EPYC).", "r²SCAN+rVV10 relaxation of a slab in our DFT code (96 atoms): 777 s on 16 vCPUs (AMD EPYC).", "r²SCAN+rVV10 single point of a slab in our DFT code (96 atoms): 462 s on 16 vCPUs (AMD EPYC)."]}